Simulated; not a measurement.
{"formula": "Cr3Se3S", "space_group": "Cm", "property": "orbital make-up of the electronic states", "method": {"name": "r²SCAN, with Löwdin's projections of the states", "program": "our DFT code", "known_error": "In our tests on 61 crystals, our DFT code and VASP agreed within 0.05 eV on a centre and 1 point on a share nine times in ten, but another choice of orbitals often changes a share by 10 to 60% of itself, and typically moves a centre by 0.1 eV, or by 0.3 for an early metal's d and 0.7 for a metal's p."}, "notes": ["Our DFT code projects the states on free atoms' orbitals, made orthogonal by Löwdin's method, and our own script averages over energy, so counts and shares are approximate.", "A shell's centre is the mean energy of the middle 80% of its filled states, over all its element's atoms, and its marks are the means around their 10% and 90% points. Its count includes its share of the bonds, so a formally empty shell has one too.", "Energies are from the Fermi level, and states are counted down to −17 eV. A shell may have gaps between its marks, so its centre is a mean and needn't be a level. Weight in a distant band can pull a mark far out, and the centre too.", "Densities of states are of both spins, and are converged to about 5%, except beside narrow peaks and in dips. Those at the Fermi level are averaged over about 0.1 eV, so beside a steep edge they take in its tail.", "The rest of the states lies in shells that aren't named, such as most elements' outer s, or in no orbital, as between the atoms. Most metals' empty p shells aren't projected on, so their neighbours' counts and shares take in part of that weight.", "These states are calculated without spin–orbit coupling, which would split Se 4p.", "The remaining notes are on the crystal's structure and ground state.", "Without a U, r²SCAN can turn an insulating sulfide or selenide with moments into a metal, as r²SCAN did GaV₄S₈ in our tests, though most such metals had no gap in HSE06 either.", "r²SCAN can give a metal moments that are too large, or that the real one lacks, and can choose the wrong order.", "r²SCAN's large moments on Cr made several metals' volumes over 5% too large in our tests."], "values": {"filled_shells": {"Cr 3d": {"electrons_per_atom": 4.7, "centre_eV": -2.81, "lower_mark_eV": -5.5, "upper_mark_eV": -1.3}, "Se 4p": {"electrons_per_atom": 4.6, "centre_eV": -3.91, "lower_mark_eV": -5.9, "upper_mark_eV": -1.8}, "S 3p": {"electrons_per_atom": 4.7, "centre_eV": -4.18, "lower_mark_eV": -5.9, "upper_mark_eV": -2.1}}, "states_at_the_fermi_level_per_eV_per_atom": 0.26, "mean_states_per_eV_per_atom_in_ranges_from_the_fermi_level": {"−1.5 to 0 eV": 0.3, "−0.3 to 0 eV": 0.19, "0 to 0.3 eV": 0.37, "0 to 1.5 eV": 0.53}, "shares_at_the_fermi_level_percent": {"Cr 3d": 60, "Se 4p": 23, "S 3p": 8, "the rest": 10}, "states_at_the_fermi_level_per_eV_per_atom_of_its_element": {"Cr 3d": 0.36, "Se 4p": 0.14, "S 3p": 0.14}}, "structure": {"cell": {"a": 13.402, "b": 3.64, "c": 6.325, "beta": 118.24}, "sites": [["Cr", "2a", 0, 0, 0], ["Cr", "2a", 0.2598, 0, 0.2529], ["Cr", "2a", 0.5256, 0, 0.4799], ["Se", "2a", 0.3819, 0, 0.0349], ["Se", "2a", 0.629, 0, 0.9499], ["Se", "2a", 0.8968, 0, 0.5365], ["S", "2a", 0.1278, 0, 0.4224]], "relaxed_in": "r²SCAN", "starting_structure": "a guess, made by putting other elements into another crystal's structure, and relaxing or resizing it with learned potentials"}, "ground_state": {"method": "r²SCAN", "program": "our DFT code", "energy_above_hull_meV_per_atom": 3, "magnetic_order": "ferromagnetic"}, "notes_on_the_results": {"notes": ["Within 1.5 eV of the Fermi level the density of states, per eV and atom and averaged over about 0.1 eV, is highest (0.92) at the upper end of that range. Within 1.5 eV of the Fermi level it is lowest (0.083) at −0.80 eV."]}, "run_times": {"this_property": ["Our DFT code, r²SCAN single point with density of states (7 atoms, 700 k-points, 4,332-point k-mesh for the density of states, spin-polarised): 3.3 min on 16 vCPUs (AMD EPYC)."]}}